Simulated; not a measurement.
{"formula": "BaPt5Sn2", "space_group": "Immm", "property": "plasma frequency and Fermi velocity", "method": {"name": "r²SCAN", "program": "The DFT code and BoltzTraP2 26.3.1", "known_error": "In our tests on 28 metals, its plasma frequencies missed the measured ones by 13% in the median and were mostly too high, most of all in the magnets Fe and FeSn, at 1.7 and 2.6 times the measured."}, "notes": ["BoltzTraP2 interpolated the bands from 560 irreducible k-points. The sums over the Fermi surface are at 300 K, without spin–orbit coupling. The plasma frequency is Drude's, unscreened. All electrons are taken to have one mean free path λ, which isn't calculated. Correlations that make electrons heavier are left out."], "structure": {"cell": {"a": 4.149, "b": 7.384, "c": 10.7}, "sites": [["Ba", "2a", 0, 0, 0], ["Pt", "2d", 0.5, 0, 0.5], ["Pt", "8l", 0, 0.189, 0.3649], ["Sn", "4j", 0.5, 0, 0.2539]], "relaxed_in": "r²SCAN", "starting_structure": "a guess, made by putting other elements into a known structure and scaling its cell"}, "values": {"plasma_frequency_eV": 3.77, "rms_fermi_velocity_1e5_m_per_s": 4.39, "resistivity_times_mean_free_path_1e-16_ohm_m2": 17.1, "lowest_plasma_frequency_eV": 3.33, "highest_plasma_frequency_eV": 4.39, "resistivity_times_mean_free_path_along_best_axis_1e-16_ohm_m2": 12.9, "resistivity_times_mean_free_path_along_worst_axis_1e-16_ohm_m2": 21.2}, "ground_state": {"method": "r²SCAN", "program": "dft", "energy_above_hull_meV_per_atom": 124, "magnetic_order": "none"}, "notes_on_the_results": {"notes": ["The plasma frequency is 4.39 eV along b, 3.50 along c and 3.33 along a, with a root mean square of 3.77. On their own k-mesh, these sums have 0.58 states per eV and atom at the Fermi level.", "The resistivity times λ is 12.9 × 10⁻¹⁶ Ω m² along b, 19.8 along c and 21.2 along a, with a harmonic mean of 17.1."]}, "run_times": {"this_property": ["r²SCAN single point with band energies (8 atoms, 288 k-points, bands at 98 k-points): 20 s on 4 vCPUs (AMD EPYC).", "r²SCAN single point with band energies, 4 runs (8 atoms, 288 k-points): from 14 s (bands at 221 k-points) to 25 s (bands at 560 k-points) on 16 vCPUs (AMD EPYC), summing to 76 s.", "BoltzTraP2, band interpolation and Boltzmann transport, 3 runs (8 atoms, 5 bands): from 6 s (98 irreducible k-points) to 6 s (560 irreducible k-points) on 4 vCPUs (AMD EPYC), summing to 18 s.", "Together these used 23 vCPU-minutes."]}}